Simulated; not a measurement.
{"material": "amorphous Si₇₁Al₂₉ oxide", "family": "silicate, aluminate and oxynitride glasses", "design": {"Al": 29, "Mg": 0, "Sr": 0, "La": 0, "Y": 0, "Sc": 0, "Ta": 0, "Ti": 0, "nitrogen": 0}, "nominal_atomic_percent": {"Si": 24.87, "Al": 10.16, "O": 64.97}, "method": "One small cell of this glass, which a learned potential quenched from the melt. r²SCAN in the DFT code relaxed the atoms without spin, in a cell whose volume the potential had set, and HSE06 was run on the result. A gap lies between a cell's highest filled and lowest empty levels at Γ, so tail and defect states count. The formation energy is from the elements' crystals and O₂ and N₂ molecules, with no correction. The quench is many orders of magnitude faster than any real melt's, and the glass has no hydrogen or pores, so a deposited film may be denser or lighter. This composition may crystallise or unmix when it is really melted.", "check_against_measurements": "None of these values has been checked against measurements.", "atoms_in_the_cell": {"Al": 8, "O": 52, "Si": 20}, "shows_crystalline_order": false, "formation_energy_ev_per_atom": -2.965, "r2scan_gap_ev": 4.59, "hse06_gap_ev": 5.707, "relaxation": {"converged": true, "steps": 5, "energy_change_ev": -0.102, "largest_force_left_ev_per_angstrom": 0.042}, "structure_from_the_learned_potential": {"cubic_cell_side_angstrom": 10.487, "positions_angstrom": {"Al": [[5.091, 9.99, 0.285], [10.057, 0.561, 0.698], [2.315, 9.827, 0.538], [0.78, 4.009, 4.063], [5.203, 0.671, 5.7], [2.595, 4.768, 1.996], [6.166, 8.564, 4.41], [5.915, 5.374, 3.937]], "O": [[2.262, 3.689, 4.799], [0.745, 4.721, 2.364], [0.458, 2.262, 3.341], [9.033, 1.599, 7.413], [8.733, 7.774, 6.619], [4.333, 2.757, 9.44], [6.984, 6.168, 0.126], [5.843, 1.019, 0.1], [3.223, 6.884, 5.909], [8.782, 8.086, 10.269], [0.792, 7.452, 6.373], [4.993, 9.982, 4.177], [8.713, 4.695, 1.341], [2.537, 8.885, 7.64], [8.418, 3.111, 3.774], [8.952, 0.56, 3.797], [4.217, 1.906, 5.04], [3.606, 3.452, 7.029], [2.138, 6.352, 8.409], [2.795, 5.41, 0.404], [4.555, 10.47, 7.169], [10.313, 9.831, 6.985], [3.015, 5.89, 3.264], [9.99, 8.786, 4.487], [10.083, 6.94, 1.757], [9.933, 0.277, 9.523], [0.992, 8.733, 0.323], [2.937, 8.463, 3.802], [7.9, 3.625, 6.353], [9.617, 9.53, 1.838], [3.56, 9.945, 9.727], [1.346, 0.785, 1.187], [6.394, 8.752, 6.091], [9.192, 1.791, 1.507], [6.169, 8.679, 0.267], [7.503, 5.497, 4.596], [0.31, 5.355, 10.255], [6.811, 1.228, 5.956], [5.186, 7.094, 4.098], [2.707, 2.984, 2.096], [7.913, 9.835, 8.051], [2.499, 1.23, 8.198], [6.706, 2.353, 8.369], [7.537, 8.803, 3.395], [6.611, 3.553, 0.156], [2.522, 0.575, 3.447], [6.856, 7.56, 8.472], [10.019, 4.618, 5.026], [3.801, 9.771, 1.657], [1.937, 3.733, 8.998], [4.796, 4.482, 4.883], [6.134, 4.967, 2.284]], "Si": [[3.507, 7.001, 4.298], [9.265, 1.958, 3.089], [7.423, 8.482, 7.279], [5.896, 2.407, 9.77], [8.974, 9.48, 3.435], [10.163, 5.381, 1.272], [3.277, 10.26, 8.079], [3.098, 2.771, 8.386], [8.452, 4.275, 4.976], [10.017, 8.229, 0.814], [7.561, 2.182, 6.998], [9.339, 0.146, 8.035], [7.182, 7.653, 10.064], [10.086, 8.474, 6.099], [1.837, 5.25, 9.602], [3.74, 3.391, 5.389], [7.087, 4.831, 1.018], [2.215, 7.364, 7.12], [1.852, 1.717, 2.517], [3.587, 9.848, 3.319]]}}, "structure_relaxed_by_dft": {"cubic_cell_side_angstrom": 10.487, "positions_angstrom": {"Al": [[5.104, 10.009, 0.259], [10.046, 0.574, 0.7], [2.315, 9.812, 0.542], [0.784, 4.021, 4.079], [5.243, 0.673, 5.737], [2.6, 4.763, 1.974], [6.172, 8.543, 4.432], [5.94, 5.348, 3.954]], "O": [[2.29, 3.665, 4.742], [0.748, 4.721, 2.359], [0.46, 2.262, 3.34], [9.031, 1.618, 7.475], [8.708, 7.794, 6.569], [4.296, 2.759, 9.435], [6.98, 6.182, 0.164], [5.852, 1.03, 0.06], [3.199, 6.878, 5.897], [8.787, 8.083, 10.271], [0.778, 7.456, 6.375], [5.013, 9.974, 4.175], [8.705, 4.686, 1.352], [2.552, 8.893, 7.617], [8.451, 3.126, 3.787], [8.938, 0.558, 3.81], [4.243, 1.888, 5.062], [3.568, 3.446, 7.014], [2.118, 6.355, 8.4], [2.799, 5.402, 0.38], [4.58, 0.029, 7.222], [10.298, 9.838, 6.982], [3.013, 5.899, 3.243], [10.014, 8.797, 4.48], [10.069, 6.931, 1.763], [9.939, 0.245, 9.534], [0.998, 8.705, 0.331], [2.952, 8.462, 3.799], [7.907, 3.626, 6.352], [9.61, 9.529, 1.835], [3.547, 9.95, 9.727], [1.342, 0.767, 1.196], [6.361, 8.756, 6.115], [9.178, 1.794, 1.508], [6.179, 8.696, 0.258], [7.532, 5.509, 4.595], [0.304, 5.377, 10.258], [6.856, 1.216, 5.957], [5.19, 7.078, 4.099], [2.704, 2.973, 2.056], [7.914, 9.83, 8.047], [2.472, 1.228, 8.19], [6.647, 2.361, 8.329], [7.549, 8.783, 3.421], [6.591, 3.566, 0.135], [2.545, 0.578, 3.447], [6.869, 7.541, 8.47], [10.044, 4.651, 5.058], [3.812, 9.775, 1.653], [1.904, 3.736, 8.987], [4.809, 4.471, 4.892], [6.129, 4.923, 2.298]], "Si": [[3.515, 6.987, 4.294], [9.259, 1.958, 3.094], [7.42, 8.48, 7.282], [5.865, 2.428, 9.737], [8.977, 9.479, 3.446], [10.152, 5.373, 1.274], [3.273, 10.281, 8.073], [3.07, 2.778, 8.378], [8.477, 4.291, 4.998], [10.012, 8.221, 0.82], [7.571, 2.189, 7.011], [9.33, 0.146, 8.04], [7.186, 7.648, 10.059], [10.079, 8.488, 6.092], [1.823, 5.247, 9.593], [3.749, 3.375, 5.391], [7.077, 4.819, 1.021], [2.205, 7.369, 7.116], [1.856, 1.721, 2.525], [3.607, 9.852, 3.323]]}}, "run_times": ["a learned potential's quench at 7 K/ps in LAMMPS, 4 melts to a run, 4 runs (397 to 402 atoms): 3,166 to 5,035 s each on 4 vCPUs (AMD EPYC).", "a learned potential's quench of 6 small cells in LAMMPS (80 atoms): 166 s on 4 vCPUs (AMD EPYC).", "r²SCAN relaxation, 6 runs (80 atoms): 18 to 46 s each on 16 vCPUs (AMD EPYC).", "r²SCAN single point, 6 runs (80 atoms): 5 to 23 s each on 16 vCPUs (AMD EPYC, Intel Xeon).", "HSE06 single point, 6 runs (80 atoms): 12 to 44 s each on 16 vCPUs (AMD EPYC, Intel Xeon)."]}